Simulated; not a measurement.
{"formula": "Cu11Al9", "space_group": "C2/m", "property": "Bader charges", "method": {"name": "r²SCAN, with Bader's analysis of the density", "program": "our DFT code", "known_error": "In our tests on over 100 crystals, our DFT code's and VASP's mean charges of an element differed by 0.01 e in the median, and by about 0.3 e at most, in perchlorates, where our DFT code's match a calculation with all the electrons."}, "notes": ["Sites are numbered by element in the order of the structure's list, and are given only where an element's atoms differ by 0.05 e or more.", "A Bader charge is not an oxidation state: in a salt it's usually smaller, and in an alloy it also counts how the atoms share the space.", "Our own script averages the atoms' charges, and gives any maximum of the density on a bond between two like atoms of a non-metal or metalloid to those atoms.", "Electrons between the atoms, as in an electride, count as an atom's unless the density has a maximum there."], "structure": {"cell": {"a": 11.956, "b": 4.051, "c": 11.927, "beta": 110.52}, "sites": [["Cu", "2a", 0, 0, 0], ["Cu", "4i", 0.0276, 0, 0.6363], ["Cu", "4i", 0.1134, 0, 0.8701], ["Cu", "4i", 0.2506, 0, 0.7495], ["Cu", "4i", 0.3892, 0, 0.6323], ["Cu", "4i", 0.4753, 0, 0.8652], ["Al", "2d", 0, 0.5, 0.5], ["Al", "4i", 0.124, 0, 0.2415], ["Al", "4i", 0.1755, 0, 0.5184], ["Al", "4i", 0.329, 0, 0.9789], ["Al", "4i", 0.3685, 0, 0.2453]], "relaxed_in": "r²SCAN", "starting_structure": "a guess, made by putting other elements into another crystal's structure, and relaxing or resizing it with learned potentials"}, "values": {"mean_charges_e": {"Cu": -1.23, "Al": 1.5}, "charges_of_unlike_sites_e": {"Cu1": -0.31, "Cu2": -1.34, "Cu3": -1.25, "Cu4": -1.36, "Cu5": -1.58, "Cu6": -1.07, "Al1": 1.46, "Al2": 1.58, "Al3": 1.4, "Al4": 1.49, "Al5": 1.56}, "mean_basin_volumes_Å3": {"Cu": 17.3, "Al": 8.9}}, "ground_state": {"method": "r²SCAN", "program": "our DFT code", "energy_above_hull_meV_per_atom": 6, "magnetic_order": "none"}, "run_times": {"this_property": ["Our DFT code, r²SCAN single point with Bader charges (20 atoms, 400 k-points): 2.4 min on 16 vCPUs (Intel Xeon)."]}}